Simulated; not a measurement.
{"subject": "Diffusion of Al in place of Si, with one Si vacancy, along the (211) twin boundary of MoSi2 (C11b)", "series": ["Vacancies, alone or with a guest, diffusing along the (211) twin boundary of MoSi2 (C11b), in which the moving element changes", "Diffusion of Al in place of Si, with one Si vacancy, along grain boundaries of MoSi2 (C11b), in which the boundary changes"], "method": "Plane-wave PAW r²SCAN, at a cutoff of 450 eV, with no spin–orbit coupling, zero-point energy, tunnelling or entropy. The periodic cell has 162 sites and one defect, 8.4 Å from its images. Its size is fixed, as are the atoms at its second boundary, 12.9 Å away. The perfect crystal's cell has 81 sites, and meshes that are about as dense. The perfect crystal's lowest form was also relaxed in r²SCAN in a cell of 432 sites. That changes its lowest energy by -0.74 eV in r²SCAN, -0.63 eV in PBEsol and -0.62 eV in RPBE, and the segregation energies count from there. The perfect crystal's barriers are still the smaller cell's. A learned potential proposed the defect's forms and the hops between them, some of several atoms at once, within about 4.5 Å of the boundary. An optimiser of ours then relaxed on r²SCAN's forces the forms that might be lowest, and the forms and saddles of the lowest routes, aiming at 0.03 eV/Å, on 4 k-points and with a Gaussian smearing of 0.25 eV. Those runs had no spin. It passed by those of the host's hops that the potential, corrected by the case's DFT results, put about 0.3 eV or more under their route's top. Hops in which atoms pass from site to site in a ring round the cell, or that take an antisite about half its width from the rest of the defect, were left out. Each relaxed hop was traced from end to end, in steps that move no atom by more than about 1 Å, so a short one may have no points but its ends and its top. No frequencies were calculated. Each energy is a single point on 27 k-points, with a search for lower electronic states, extrapolated from a smearing of 0.15 eV. There the program solves a few k-points and interpolates to the rest, and the search's trials take a coarser mesh. The other methods are such single points on r²SCAN's deciding structures, on 27 k-points, scaled to their own volume of MoSi2: PBEsol (300 eV, lengths × 0.9978) and RPBE (300 eV, lengths × 1.0101). Lengths, charges and moments are r²SCAN's. A route is a chain of hops that carries Al on without end, at least partly along the named direction, and its migration barrier is its highest point over that defect's lowest form. A guest and its vacancy or extra atom travel together, within about half the cell's width, so routes on which they part are left out. Of the host's atoms only Si was sent from site to site, so forms and routes with antisites weren't sought, though any that turned up count. They could raise or lower the barrier. Each migration barrier counts from the lowest state in its own cell, so where the boundary binds the mover it can have a higher one than the crystal and still carry more.", "known_errors": "In random cases without a gap, a second search, twice as hard and on another potential, changed the easiest direction's value by 0.03 eV on average (2% of the mean value), and by over 0.1 eV in 4 of 32, and the other direction's by 0.02 eV on average (1% of the mean value), and by over 0.1 eV in 3 of 32. In tests, mostly of metals' grain boundaries, a new search in a cell of about twice the area changed the easiest direction's value by 0.15 eV on average (8% of the mean value), and by over 0.1 eV in 7 of 12, and the other direction's by 0.13 eV on average (6% of the mean value), and by over 0.1 eV in 3 of 11. One ordered boundary or interface at 0 K isn't a real one, which is more disordered and has many routes. In MoSi2 and WSi2 a defect's energy can converge slowly with the cell's size. So a weak binding's sign may differ at a lower coverage. ", "lab_check": "Too few measurements could be compared to pass or fail our migration barriers in conducting compounds. The mean error of r²SCAN was 1.56 eV for 3 loosely measured activation energies of guests in films of TiN (205% of their size, with all of ours too high). Such measurements disagree widely, and a film may have open gaps between its grains.", "clean_boundary": {"method": "r²SCAN", "crystal": "C11b", "disorientation_deg": 42.11, "energy_J_m2": 1.551, "excess_volume_A": 0.22, "work_of_separation_J_m2": 3.24, "roomiest_hole_radius_A": 2.23, "roomiest_hole_radius_in_the_bulk_A": 1.73, "repeat_in_coincidence_cells": 1, "found_by": "A search of 886 trials on interatomic potentials, ranked by the learned PET-MAD, varied the grains' slide, the boundary's number of atoms and its repeat, at the crystal's composition. r²SCAN relaxed the lowest candidates, and this is the lowest of those that ended soundly, or the simplest that ties with it."}, "in_the_perfect_crystal": [{"defect": "Al in place of Si, with one Si vacancy", "searched": {"PET-MAD": {"starts": 42, "forms": 11, "paths": 26}, "r²SCAN": {"forms": 10, "paths": 2, "further_tops_looked_at": 1}}, "forms": [{"form": "A", "Al": {"neighbours_A": {"Si": [2.56, 2.56, 2.64, 2.72, 2.95, 2.95, 3.31, 3.31], "Mo": [2.6, 2.63, 2.7, 2.7, 2.83]}, "next_atom_beyond_those_A": 4.03, "Voronoi_volume_A3": 15.2, "from_the_nearest_Si_site_A": 0.2, "Bader_charge_e": 1.86}, "emptiest_Si_site_before_it_was_emptied": {"neighbours_A": {"Si": [2.58, 2.63, 2.63, 2.63, 2.63, 3.2, 3.2, 3.2, 3.2], "Mo": [2.6, 2.6, 2.6, 2.6, 2.62]}, "next_atom_beyond_those_A": 4.11, "Voronoi_volume_A3": 13.4}, "nearest_atom_to_that_site_now_A": 2.43, "Al_to_that_A": 2.43, "over_the_lowest_form_eV": {"r²SCAN": 0.0}}, {"form": "B", "Al": {"neighbours_A": {"Si": [2.59, 2.61, 2.62, 2.62, 2.62, 3.17, 3.18, 3.18, 3.19], "Mo": [2.63, 2.65, 2.66, 2.66, 2.66]}, "next_atom_beyond_those_A": 4.12, "Voronoi_volume_A3": 13.6, "from_the_nearest_Si_site_A": 0.02, "Bader_charge_e": 1.95}, "emptiest_Si_site_before_it_was_emptied": {"neighbours_A": {"Si": [2.58, 2.63, 2.63, 2.63, 2.63, 3.2, 3.2, 3.2, 3.2], "Mo": [2.6, 2.6, 2.6, 2.6, 2.62]}, "next_atom_beyond_those_A": 4.11, "Voronoi_volume_A3": 13.4}, "nearest_atom_to_that_site_now_A": 2.46, "Al_to_that_A": 6.41, "over_the_lowest_form_eV": {"r²SCAN": 0.04}}, {"form": "C", "Al": {"neighbours_A": {"Si": [2.59, 2.61, 2.61, 2.62, 2.65, 3.15, 3.15, 3.2, 3.2], "Mo": [2.61, 2.64, 2.67, 2.67, 2.68]}, "next_atom_beyond_those_A": 4.12, "Voronoi_volume_A3": 13.6, "from_the_nearest_Si_site_A": 0.04, "Bader_charge_e": 1.95}, "emptiest_Si_site_before_it_was_emptied": {"neighbours_A": {"Si": [2.58, 2.63, 2.63, 2.63, 2.63, 3.2, 3.2, 3.2, 3.2], "Mo": [2.6, 2.6, 2.6, 2.6, 2.62]}, "next_atom_beyond_those_A": 4.11, "Voronoi_volume_A3": 13.4}, "nearest_atom_to_that_site_now_A": 2.45, "Al_to_that_A": 4.48, "over_the_lowest_form_eV": {"r²SCAN": 0.06}}, {"form": "D", "Al": {"neighbours_A": {"Si": [2.57, 2.57, 2.57, 2.63, 2.63, 3.17, 3.17, 3.28], "Mo": [2.64, 2.64, 2.65, 2.68, 2.68]}, "next_atom_beyond_those_A": 4.01, "Voronoi_volume_A3": 13.7, "from_the_nearest_Si_site_A": 0.05, "Bader_charge_e": 1.93}, "emptiest_Si_site_before_it_was_emptied": {"neighbours_A": {"Si": [2.58, 2.63, 2.63, 2.63, 2.63, 3.2, 3.2, 3.2, 3.2], "Mo": [2.6, 2.6, 2.6, 2.6, 2.62]}, "next_atom_beyond_those_A": 4.11, "Voronoi_volume_A3": 13.4}, "nearest_atom_to_that_site_now_A": 2.46, "Al_to_that_A": 3.16, "over_the_lowest_form_eV": {"r²SCAN": 0.18}}], "main_hops": [{"hop": 1, "between_forms": ["A", "A"], "atoms_that_move_A": [["Al", 2.23]], "Al_at_the_top": {"neighbours_A": {"Mo": [2.43, 2.43], "Si": [2.58, 2.58, 2.58, 2.58]}, "next_atom_beyond_those_A": 3.23, "Voronoi_volume_A3": 16.6, "Bader_charge_e": 1.91}, "top_over_its_two_ends_eV": {"r²SCAN": [0.51, 0.51]}, "top_over_the_lowest_form_eV": {"r²SCAN": 0.51}}, {"hop": 2, "between_forms": ["A", "D"], "atoms_that_move_A": [["Si", 2.35]], "Si_at_the_top": {"neighbours_A": {"Mo": [2.36, 2.38], "Si": [2.54, 2.58, 2.65], "Al": [2.61]}, "next_atom_beyond_those_A": 3.1, "Voronoi_volume_A3": 16.5, "Bader_charge_e": -0.12}, "top_over_its_two_ends_eV": {"r²SCAN": [0.6, 0.42]}, "top_over_the_lowest_form_eV": {"r²SCAN": 0.6}}], "lowest_route_in_any_direction": {"hops_in_a_repeat": 10, "repeat_A": 4.53, "highest_hop": 2, "migration_barrier_eV": {"r²SCAN": 0.6, "PBEsol": 0.62, "RPBE": 0.56}}}], "at_the_boundary": [{"defect": "Al in place of Si, with one Si vacancy", "searched": {"PET-MAD": {"starts": 169, "forms": 151, "paths": 140}, "r²SCAN": {"forms": 10, "paths": 7}}, "forms": [{"form": "A", "Al": {"height_A": 0.09, "neighbours_A": {"Si": [2.53, 2.61, 2.7, 2.79, 2.96, 3.18], "Mo": [2.69, 2.72, 2.72, 2.77, 3.09]}, "next_atom_beyond_those_A": 3.3, "Voronoi_volume_A3": 16.2, "from_the_nearest_Si_site_A": 0.13, "Bader_charge_e": 1.76}, "emptiest_Si_site_before_it_was_emptied": {"height_A": 1.23, "neighbours_A": {"Si": [2.45, 2.5, 2.61, 2.68, 2.73], "Mo": [2.47, 2.61, 2.61, 2.67]}, "next_atom_beyond_those_A": 3.04, "Voronoi_volume_A3": 13.9}, "nearest_atom_to_that_site_now_A": 2.26, "Al_to_that_A": 2.65, "over_the_lowest_form_eV": {"r²SCAN": 0.0}}, {"form": "B", "Al": {"height_A": 0.02, "neighbours_A": {"Si": [2.54, 2.68, 2.69, 2.69, 2.74, 3.14, 3.17], "Mo": [2.67, 2.69, 2.7, 2.8, 3.17, 3.23]}, "next_atom_beyond_those_A": 3.64, "Voronoi_volume_A3": 15.4, "from_the_nearest_Si_site_A": 0.05, "Bader_charge_e": 1.84}, "emptiest_Si_site_before_it_was_emptied": {"height_A": 1.23, "neighbours_A": {"Si": [2.45, 2.5, 2.61, 2.68, 2.73], "Mo": [2.47, 2.61, 2.61, 2.67]}, "next_atom_beyond_those_A": 3.04, "Voronoi_volume_A3": 13.9}, "nearest_atom_to_that_site_now_A": 2.28, "Al_to_that_A": 5.67, "over_the_lowest_form_eV": {"r²SCAN": 0.05}}, {"form": "C", "Al": {"height_A": 0.18, "neighbours_A": {"Si": [2.52, 2.58, 2.72, 2.78, 3.05], "Mo": [2.63, 2.72, 2.75, 2.88, 3.02]}, "next_atom_beyond_those_A": 3.34, "Voronoi_volume_A3": 16.3, "from_the_nearest_Si_site_A": 0.21, "Bader_charge_e": 1.65}, "emptiest_Si_site_before_it_was_emptied": {"height_A": 1.23, "neighbours_A": {"Si": [2.45, 2.5, 2.61, 2.68, 2.73], "Mo": [2.47, 2.61, 2.61, 2.67]}, "next_atom_beyond_those_A": 3.04, "Voronoi_volume_A3": 13.9}, "nearest_atom_to_that_site_now_A": 2.25, "Al_to_that_A": 2.56, "over_the_lowest_form_eV": {"r²SCAN": 0.19}}, {"form": "D", "Al": {"height_A": 1.18, "neighbours_A": {"Si": [2.44, 2.54, 2.6, 2.67], "Mo": [2.55, 2.67, 2.7, 2.73]}, "next_atom_beyond_those_A": 3.04, "Voronoi_volume_A3": 15.8, "from_the_nearest_Si_site_A": 0.08, "Bader_charge_e": 1.72}, "emptiest_Si_site_before_it_was_emptied": {"height_A": 0.0, "neighbours_A": {"Si": [2.55, 2.68, 2.68, 2.73, 2.73], "Mo": [2.62, 2.62, 2.68, 2.77]}, "next_atom_beyond_those_A": 3.2, "Voronoi_volume_A3": 15.3}, "nearest_atom_to_that_site_now_A": 2.36, "Al_to_that_A": 2.65, "over_the_lowest_form_eV": {"r²SCAN": 1.21}}], "main_hops": [{"hop": 1, "between_forms": ["one that isn't listed", "one that isn't listed"], "atoms_that_move_A": [["Si", 2.26]], "Si_at_the_top": {"height_A": 2.14, "neighbours_A": {"Mo": [2.39, 2.41, 2.44, 2.44]}, "next_atom_beyond_those_A": 2.84, "Voronoi_volume_A3": 17.2, "Bader_charge_e": -0.06}, "top_over_the_lowest_form_eV": {"r²SCAN": 1.58}}, {"hop": 2, "between_forms": ["C", "D"], "atoms_that_move_A": [["Al", 2.48]], "Al_at_the_top": {"height_A": 0.8, "neighbours_A": {"Si": [2.35], "Mo": [2.43, 2.53, 2.58]}, "next_atom_beyond_those_A": 3.05, "Voronoi_volume_A3": 18.0, "Bader_charge_e": 1.49}, "top_over_its_two_ends_eV": {"r²SCAN": [1.5, 0.49]}, "top_over_the_lowest_form_eV": {"r²SCAN": 1.69}}], "lowest_route_along_[1-20]": {"hops_in_a_repeat": 9, "repeat_A": {"[1-20]": 2.15, "[21-5]": 3.97}, "highest_hop": 2, "migration_barrier_eV": {"r²SCAN": 1.69, "PBEsol": 1.61, "RPBE": 1.51}}, "lowest_route_along_[21-5]": {"hops_in_a_repeat": 9, "repeat_A": {"[1-20]": 2.15, "[21-5]": 3.97}, "highest_hop": 2, "migration_barrier_eV": {"r²SCAN": 1.69, "PBEsol": 1.61, "RPBE": 1.51}}}], "result": {"in the perfect crystal": {"migration_barrier_eV": {"r²SCAN": 0.6, "PBEsol": 0.62, "RPBE": 0.56}}, "along [1-20]": {"migration_barrier_eV": {"r²SCAN": 1.69, "PBEsol": 1.61, "RPBE": 1.51}}, "along [21-5]": {"migration_barrier_eV": {"r²SCAN": 1.69, "PBEsol": 1.61, "RPBE": 1.51}}, "segregation_energy_eV_negative_if_bound": {"r²SCAN": -1.48, "PBEsol": -1.36, "RPBE": -1.22}, "easiest_direction_less_the_perfect_crystal_eV": {"r²SCAN": 1.09, "PBEsol": 0.99, "RPBE": 0.95}, "agreement": "The methods agree on the sign. In r²SCAN, PBEsol and RPBE the migration barrier is higher along the boundary. They span 0.14 eV, or 13% of the largest.", "log10_rates": {"about": "The common logarithm of (kT/h) exp(−E/kT), per second, with that migration barrier as E. The prefactor is assumed, and entropies and correlation are left out, so it may be off by a few powers of ten. It's for a defect that is already there.", "at_100_C": {"easiest direction": {"r²SCAN": -9.9, "PBEsol": -8.9, "RPBE": -7.5, "spread": 2.4}, "perfect crystal": {"r²SCAN": 4.8, "PBEsol": 4.5, "RPBE": 5.3, "spread": 0.8}}, "at_400_C": {"easiest direction": {"r²SCAN": 0.5, "PBEsol": 1.1, "RPBE": 1.8, "spread": 1.3}, "perfect crystal": {"r²SCAN": 8.7, "PBEsol": 8.5, "RPBE": 9.0, "spread": 0.5}}}}, "structures": {"of": "Al in place of Si, with one Si vacancy, at the boundary, relaxed in r²SCAN", "cell_A": [[9.3072, 3.9741, 0.0], [-2.8638, 7.9482, 0.0], [0.0, 0.0, 25.7905]], "boundary_at_z_A": 12.9, "symbols": "Mo Mo Mo Mo Mo Mo Mo Mo Mo Si Si Si Si Si Si Si Si Si Si Si Si Si Si Si Si Si Si Mo Mo Mo Mo Mo Mo Mo Mo Mo Mo Mo Mo Mo Mo Mo Mo Mo Mo Mo Mo Mo Mo Mo Mo Mo Mo Mo Mo Mo Mo Mo Mo Mo Mo Mo Mo Mo Mo Mo Mo Mo Mo Mo Mo Mo Si Si Si Si Si Si Si Si Si Si Si Si Si Si Si Si Si Si Si Si Si Si Si Si Si Si Si Si Si Si Si Si Si Si Si Si Si Si Si Si Si Si Si Si Si Si Si Si Si Si Si Si Si Si Si Si Si Si Si Si Si Si Si Si Si Si Si Si Si Si Si Si Si Si Si Si Si Si Si Si Si Si Si Si Si Si Si Si Al", "lowest_form_A": [[2.23, -1.09, 0.0], [6.46, -0.9, 1.56], [6.46, -0.9, 24.23], [4.38, 2.89, 0.0], [8.61, 3.08, 1.56], [8.61, 3.08, 24.23], [6.52, 6.86, 0.0], [10.75, 7.05, 1.56], [10.75, 7.05, 24.23], [2.42, 1.41, 0.0], [4.62, 0.12, 0.0], [4.27, -2.28, 1.23], [1.44, 0.48, 1.99], [1.44, 0.48, 23.8], [4.27, -2.28, 24.56], [4.56, 5.38, 0.0], [6.77, 4.1, 0.0], [6.42, 1.69, 1.23], [3.59, 4.45, 1.99], [3.59, 4.45, 23.8], [6.42, 1.69, 24.56], [6.71, 9.36, 0.0], [8.92, 8.07, 0.0], [8.56, 5.66, 1.23], [5.74, 8.43, 1.99], [5.74, 8.43, 23.8], [8.56, 5.66, 24.56], [3.56, -0.66, 2.95], [0.71, -0.4, 4.33], [5.0, -0.14, 5.75], [2.13, 0.12, 7.16], [6.41, 0.38, 8.55], [3.56, 0.63, 9.98], [0.62, 0.93, 11.37], [5.01, 1.11, 12.9], [0.71, 0.91, 14.42], [3.63, 0.64, 15.84], [6.48, 0.39, 17.21], [2.18, 0.13, 18.64], [5.04, -0.13, 20.03], [0.73, -0.39, 21.46], [3.58, -0.65, 22.84], [5.71, 3.32, 2.94], [2.86, 3.58, 4.33], [7.15, 3.84, 5.75], [4.28, 4.09, 7.14], [8.56, 4.36, 8.55], [5.72, 4.6, 9.94], [2.85, 4.83, 11.33], [7.06, 5.06, 12.89], [2.92, 4.85, 14.45], [5.78, 4.63, 15.84], [8.63, 4.37, 17.22], [4.33, 4.1, 18.64], [7.19, 3.85, 20.03], [2.88, 3.58, 21.46], [5.73, 3.32, 22.84], [7.86, 7.29, 2.94], [5.0, 7.55, 4.33], [9.29, 7.82, 5.76], [6.42, 8.07, 7.14], [10.72, 8.33, 8.57], [7.86, 8.57, 9.95], [4.92, 8.81, 11.31], [9.34, 8.99, 12.94], [5.07, 8.85, 14.42], [7.93, 8.61, 15.85], [10.78, 8.34, 17.22], [6.47, 8.08, 18.64], [9.33, 7.82, 20.03], [5.03, 7.56, 21.46], [7.88, 7.3, 22.84], [3.61, 1.92, 2.46], [5.7, 0.74, 3.43], [5.73, -1.79, 3.85], [2.84, 1.01, 4.85], [2.86, -1.53, 5.27], [4.99, -2.71, 6.23], [2.12, 2.7, 6.71], [4.27, 1.51, 7.65], [4.27, -1.03, 8.11], [1.39, 1.76, 9.08], [1.38, -0.77, 9.57], [3.46, -1.92, 10.56], [5.73, -0.49, 10.91], [2.88, 2.26, 11.68], [4.82, -1.42, 12.9], [2.94, 2.25, 14.11], [5.79, -0.48, 14.87], [3.58, -1.92, 15.29], [1.48, -0.75, 16.24], [1.46, 1.78, 16.72], [4.34, -1.02, 17.7], [4.32, 1.52, 18.13], [2.18, 2.71, 19.09], [5.04, -2.71, 19.56], [2.89, -1.52, 20.52], [2.88, 1.02, 20.94], [5.75, -1.79, 21.94], [5.72, 0.74, 22.36], [3.62, 1.92, 23.34], [5.76, 5.89, 2.45], [7.85, 4.71, 3.43], [7.88, 2.18, 3.85], [5.0, 4.99, 4.84], [5.01, 2.44, 5.26], [7.14, 1.26, 6.22], [4.28, 6.67, 6.69], [6.42, 5.49, 7.65], [6.44, 2.94, 8.08], [3.54, 5.75, 9.06], [3.58, 3.22, 9.48], [5.67, 2.05, 10.45], [7.87, 3.48, 10.87], [5.03, 6.25, 11.66], [6.95, 2.58, 12.88], [4.72, 3.82, 12.85], [5.12, 6.28, 14.11], [7.92, 3.49, 14.86], [5.74, 2.05, 15.31], [3.65, 3.23, 16.3], [3.62, 5.76, 16.72], [6.49, 2.96, 17.7], [6.47, 5.5, 18.13], [4.33, 6.68, 19.09], [7.19, 1.27, 19.56], [5.04, 2.45, 20.52], [5.03, 4.99, 20.95], [7.9, 2.18, 21.94], [7.86, 4.72, 22.36], [5.77, 5.9, 23.34], [7.9, 9.87, 2.46], [9.99, 8.69, 3.43], [10.02, 6.16, 3.86], [7.14, 8.96, 4.84], [7.16, 6.42, 5.26], [9.29, 5.24, 6.23], [6.43, 10.65, 6.71], [8.57, 9.47, 7.67], [8.57, 6.95, 8.13], [5.73, 9.73, 9.1], [5.73, 7.2, 9.48], [7.82, 6.03, 10.47], [10.0, 7.44, 10.91], [8.96, 6.58, 12.93], [6.92, 8.0, 12.66], [7.28, 10.19, 13.93], [10.08, 7.46, 14.88], [7.89, 6.03, 15.32], [5.81, 7.22, 16.29], [5.77, 9.74, 16.71], [8.63, 6.94, 17.69], [8.62, 9.48, 18.12], [6.48, 10.66, 19.09], [9.33, 5.24, 19.56], [7.19, 6.43, 20.52], [7.17, 8.97, 20.95], [10.05, 6.16, 21.93], [10.01, 8.69, 22.36], [7.92, 9.87, 23.34], [2.61, -0.19, 12.8]], "top_of_the_easiest_route_A": [[2.23, -1.09, 0.0], [6.46, -0.9, 1.56], [6.46, -0.9, 24.23], [4.38, 2.89, 0.0], [8.61, 3.08, 1.56], [8.61, 3.08, 24.23], [6.52, 6.86, 0.0], [10.75, 7.05, 1.56], [10.75, 7.05, 24.23], [2.42, 1.41, 0.0], [4.62, 0.12, 0.0], [4.27, -2.28, 1.23], [1.44, 0.48, 1.99], [1.44, 0.48, 23.8], [4.27, -2.28, 24.56], [4.56, 5.38, 0.0], [6.77, 4.1, 0.0], [6.42, 1.69, 1.23], [3.59, 4.45, 1.99], [3.59, 4.45, 23.8], [6.42, 1.69, 24.56], [6.71, 9.36, 0.0], [8.92, 8.07, 0.0], [8.56, 5.66, 1.23], [5.74, 8.43, 1.99], [5.74, 8.43, 23.8], [8.56, 5.66, 24.56], [3.56, -0.66, 2.94], [0.7, -0.4, 4.32], [4.99, -0.14, 5.74], [2.11, 0.11, 7.12], [6.41, 0.37, 8.56], [3.57, 0.6, 9.88], [0.47, 0.85, 11.23], [5.08, 1.12, 12.94], [0.73, 0.95, 14.46], [3.65, 0.66, 15.89], [6.5, 0.4, 17.22], [2.19, 0.14, 18.65], [5.05, -0.12, 20.04], [0.74, -0.39, 21.46], [3.59, -0.65, 22.85], [5.71, 3.32, 2.94], [2.85, 3.57, 4.33], [7.13, 3.83, 5.73], [4.26, 4.09, 7.15], [8.53, 4.34, 8.5], [5.68, 4.6, 9.96], [2.81, 4.9, 11.41], [7.08, 5.05, 12.89], [2.92, 4.87, 14.41], [5.8, 4.64, 15.86], [8.64, 4.38, 17.24], [4.34, 4.11, 18.66], [7.2, 3.85, 20.05], [2.89, 3.59, 21.46], [5.74, 3.33, 22.85], [7.86, 7.29, 2.94], [5.0, 7.54, 4.33], [9.29, 7.81, 5.74], [6.41, 8.06, 7.13], [10.7, 8.32, 8.55], [7.84, 8.58, 9.94], [4.98, 8.82, 11.32], [9.23, 8.96, 12.88], [5.09, 8.85, 14.45], [7.94, 8.62, 15.84], [10.8, 8.36, 17.23], [6.48, 8.09, 18.65], [9.34, 7.83, 20.04], [5.04, 7.56, 21.46], [7.88, 7.3, 22.85], [3.61, 1.92, 2.45], [5.69, 0.74, 3.43], [5.72, -1.8, 3.85], [2.84, 1.01, 4.84], [2.85, -1.54, 5.26], [4.99, -2.72, 6.22], [2.12, 2.69, 6.7], [4.26, 1.52, 7.65], [4.27, -1.04, 8.1], [1.38, 1.76, 9.06], [1.41, -0.76, 9.48], [3.5, -1.93, 10.51], [5.7, -0.51, 10.94], [4.5, -1.29, 12.94], [3.06, 2.33, 14.22], [5.8, -0.47, 14.85], [3.59, -1.91, 15.27], [1.52, -0.72, 16.27], [1.48, 1.81, 16.73], [4.35, -1.01, 17.71], [4.34, 1.53, 18.15], [2.19, 2.72, 19.1], [5.05, -2.7, 19.57], [2.9, -1.52, 20.53], [2.88, 1.02, 20.96], [5.76, -1.78, 21.94], [5.72, 0.74, 22.36], [3.62, 1.92, 23.34], [5.75, 5.89, 2.46], [7.84, 4.71, 3.42], [7.87, 2.18, 3.85], [4.98, 4.98, 4.85], [5.0, 2.44, 5.26], [7.13, 1.25, 6.22], [4.26, 6.66, 6.7], [6.4, 5.48, 7.64], [6.4, 2.93, 8.08], [3.52, 5.72, 9.08], [3.5, 3.18, 9.62], [5.61, 2.03, 10.49], [7.8, 3.45, 10.86], [5.03, 6.24, 11.67], [6.98, 2.57, 12.91], [4.73, 3.78, 12.78], [5.12, 6.24, 14.12], [7.95, 3.51, 14.88], [5.76, 2.07, 15.33], [3.67, 3.26, 16.34], [3.62, 5.78, 16.73], [6.51, 2.96, 17.72], [6.49, 5.51, 18.14], [4.34, 6.69, 19.1], [7.2, 1.27, 19.57], [5.05, 2.46, 20.54], [5.04, 5.0, 20.96], [7.9, 2.19, 21.94], [7.87, 4.72, 22.36], [5.77, 5.9, 23.34], [7.9, 9.86, 2.45], [9.99, 8.68, 3.43], [10.02, 6.15, 3.85], [7.14, 8.96, 4.83], [7.15, 6.41, 5.25], [9.28, 5.23, 6.21], [6.42, 10.64, 6.68], [8.56, 9.46, 7.64], [8.57, 6.92, 8.07], [5.69, 9.72, 9.04], [5.7, 7.19, 9.47], [7.78, 6.02, 10.41], [10.05, 7.42, 10.89], [7.19, 10.26, 11.67], [9.07, 6.52, 12.87], [6.88, 7.82, 12.82], [7.31, 10.3, 14.07], [10.07, 7.48, 14.85], [7.92, 6.03, 15.32], [5.82, 7.22, 16.3], [5.78, 9.75, 16.73], [8.64, 6.95, 17.7], [8.63, 9.49, 18.13], [6.49, 10.66, 19.1], [9.34, 5.25, 19.57], [7.2, 6.43, 20.53], [7.18, 8.97, 20.96], [10.05, 6.16, 21.94], [10.02, 8.69, 22.36], [7.92, 9.87, 23.34], [2.67, 1.42, 12.1]]}, "run_times": ["search for forms and paths on the learned potential PET-MAD (161 atoms): 1,452 s on 16 vCPUs (Intel Xeon).", "r²SCAN relaxations of forms, paths and saddles in the DFT code, 5 runs (161 atoms): 9 to 118 s each on one H100.", "force constants on the learned potential PET-MAD, from which DFT's optimiser starts, 3 runs (161 atoms): 135 to 346 s each on 8 vCPUs (AMD EPYC, Intel Xeon).", "search for forms and paths on the learned potential PET-MAD, 8 runs (80 to 161 atoms): 2 to 150 s each on 8 vCPUs (AMD EPYC, Intel Xeon).", "r²SCAN single point, with a search for lower electronic states, in the DFT code, 8 runs (161 to 432 atoms): 31 to 69 s each on one H100.", "PBEsol stresses of the perfect crystal, for its lattice, in the DFT code (3 atoms): 20 s on 16 vCPUs (AMD EPYC).", "PBEsol single point, with a search for lower electronic states, in the DFT code, 5 runs (161 to 432 atoms): 18 to 35 s each on one H100.", "RPBE stresses of the perfect crystal, for its lattice, in the DFT code (3 atoms): 19 s on 16 vCPUs (AMD EPYC).", "RPBE single point, with a search for lower electronic states, in the DFT code, 5 runs (161 to 432 atoms): 19 to 32 s each on one H100.", "r²SCAN single point, with a search for lower electronic states, in the DFT code (162 atoms): 27 s on one H200.", "PBEsol single point, with a search for lower electronic states, in the DFT code (162 atoms): 14 s on one H200.", "RPBE single point, with a search for lower electronic states, in the DFT code (162 atoms): 22 s on one H200.", "r²SCAN relaxations of forms, paths and saddles in the DFT code, 6 runs (80 atoms): 116 to 565 s each on 8 vCPUs (AMD EPYC 9755, Intel Xeon).", "r²SCAN single point, with a search for lower electronic states, in the DFT code, 8 runs (80 to 81 atoms): 231 to 701 s each on 8 vCPUs (AMD EPYC, AMD EPYC 9755, Intel Xeon).", "PBEsol single point, with a search for lower electronic states, in the DFT code, 5 runs (80 to 81 atoms): 78 to 140 s each on 8 vCPUs (AMD EPYC, AMD EPYC 9755, Intel Xeon, Intel Xeon 6975P-C).", "RPBE single point, with a search for lower electronic states, in the DFT code, 5 runs (80 to 81 atoms): 99 to 299 s each on 8 vCPUs (AMD EPYC, AMD EPYC 9755, Intel Xeon).", "r²SCAN relaxation (80 atoms): 84 s on 8 vCPUs (AMD EPYC 9755).", "rev-vdW-DF2 stresses of the perfect crystal, for its lattice, in the DFT code (3 atoms): 36 s on 16 vCPUs (Intel Xeon).", "rev-vdW-DF2 single point, with a search for lower electronic states, in the DFT code, 2 runs (80 to 81 atoms): 112 to 160 s each on 8 vCPUs (AMD EPYC, AMD EPYC 9755).", "r²SCAN relaxation (431 atoms): 20 s on one H100.", "rev-vdW-DF2 single point, with a search for lower electronic states, in the DFT code, 2 runs (431 to 432 atoms): 23 to 34 s each on one H100."]}